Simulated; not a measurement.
{"property": "how strain changes a point defect's energies", "host": "α-quartz", "formula": "SiO2", "defect": "C on a site of Si paired with C on a site of Si", "symbol": "C_Si–C_Si", "method": "Plane-wave PAW DFT, in a supercell of 144 sites with one k-point away from Γ, Gaussian smearing of 0.01 eV and no symmetry, at 0 K and without vibrations, dispersion or spin–orbit coupling. Each charge starts from its own lowest site, structure and spin, which a search of many sites, rebonded shapes and random moves had found in r²SCAN and HSE06, without strain and with an older build. HSE06 relaxed the atoms to 0.005 eV/Å without strain, and to 0.01 at each strain of the series. DD-r²SCAN and r²SCAN each moved the atoms again, without strain. Each method has its own lattice and elastic constants, and its cutoff's middle is 510 eV in HSE06, 570 eV in DD-r²SCAN and 570 eV in r²SCAN. DD-r²SCAN is a dielectric-dependent global hybrid on r²SCAN, whose 41.7% of exact exchange is the inverse of r²SCAN's optical permittivity. G₀W₀ gives only the slope of the host's gap, on r²SCAN's orbitals and lattice and among 4×4×2 k-points, and warned that its gap or screening isn't converged. Each relaxed cell was searched for lower electronic states, with an open shell's net spin held. A strained one starts from the unstrained structure and magnetic order, so another form may come lower under strain. Dipoles come from the stress less the perfect supercell's, averaged over the defect's own symmetry. Charged formation energies have Kumagai and Oba's correction, with r²SCAN's static permittivity and its slope in the strain. Their dipoles take the band edge's own slope, in place of the program's estimated offset.", "known_error": "Against measurements, and as a share of their mean size, HSE06 missed the volumes of 12 dopants in Si, Ge, GaAs and diamond by 20% on average, the pressure shifts of 16 levels in Si, Ge, GaAs and InP by 19%, and the traceless dipoles of 6 defects in Si and diamond by 26%, with every clear sign right. Most of those levels' shifts are largely the band's own. No other host was checked, and so no oxide or nitride.", "definitions": "Strain and stress are positive in tension. The conventional cell's a lies along x and its b in the plane of x and y, and tensors are listed as xx, yy, zz, yz, xz and xy. The elastic dipole is minus the formation energy's slope in the strain, with the atoms' chemical potentials fixed. The relaxation volume is that energy's slope in the pressure, where 1 Å³ is 6.24 meV/GPa. It's the crystal's change of volume at a fixed number of sites. An atom's listed neighbours are only its nearest, and may leave out bonds that are over about a tenth longer. A charged defect's values depend on where its electrons go, and have the Fermi level tied to the valence band's top unless they name the conduction band. Where a strain splits either edge, dipoles and slopes take its mean, while the series takes the highest valence state and the lowest conduction one. Under biaxial strain the crystal is a film on the named plane with a free face, and under uniaxial stress a bar along the named direction with free sides, both by linear elasticity. Slopes are for the printed orientation under each equivalent plane or direction. The series takes at each sign the one that lowers the energy most, as if the defect could turn. Each charge is oriented and turned by itself, so the difference of two charges' printed slopes needn't be a level's. The values hold only for the printed form and its copies under the host's symmetry. Any form on an unlike site or along an unlike bond wasn't strained, though it can lie close in energy and have slopes of the other sign.", "notes": ["In this host relaxation volumes, and the slopes that follow from them, can depend on the supercell's size. In r²SCAN a larger supercell changed 5 of 14 tested states' relaxation volumes in this host by 12 to 26%.", "A charged state's volume from the pressure series' energies is rough in this host. A level that involves a strongly relaxed state can depend on the cell. ", "At the charge 0: In the search its energy depended noticeably on the supercell's size.", "At the charge 0: In the search this pair lay above its separated parts at every Fermi level, so it isn't bound, and would last only while they can't move.", "By the search it can also take the charge -2 and -1, at which it wasn't strained.", "All the methods share a supercell and k-point that needn't have the host's symmetry. Where an unpaired electron has nearly equal orbitals to choose from, that can pick one or turn the dipole.", "In HSE06 even the far atoms around the charge 0 moved by a mean 0.13 Å, so its dipole probably depends on the supercell.", "The series has no value for the charge 0 at a biaxial strain of +2%, since the whole supercell distorted, so the strained host may not be stable around it."], "host_crystal": {"space_group": "P3_221", "a_b_c_Å": {"HSE06": [4.982, 4.982, 5.467], "DD-r²SCAN": [4.904, 4.904, 5.392], "r²SCAN": [4.919, 4.919, 5.416]}, "volume_per_atom_Å3": {"HSE06": 13.06, "DD-r²SCAN": 12.48, "r²SCAN": 12.61}, "bulk_modulus_GPa": {"HSE06": 32, "DD-r²SCAN": 36, "r²SCAN": 38}, "elastic_constants_in_HSE06_GPa": {"C11": 87, "C12": -3, "C13": 7, "C14": 20, "C24": -20, "C33": 94, "C44": 55, "C56": 20, "C66": 45}, "band_gap_eV": {"HSE06": 7.7, "DD-r²SCAN": 10.63, "r²SCAN": 6.61}, "gap_under_pressure_meV_per_GPa": {"HSE06": 105.0, "DD-r²SCAN": 129.0, "r²SCAN": 93.1, "G₀W₀": 77.2}, "dipole_to_add_per_unit_charge_for_the_conduction_band_in_HSE06_eV": [3.5, 3.5, 3.0, 0.0, 0.0, 0.0]}, "states": [{"charge": 1, "net_spin_μB": 1, "structure_in_HSE06": {"point_group_within_0.04_Å": "1", "in_words": "One C lies between the sites, with 3 O at 1.20 to 1.33 Å. One C has 3 O at 1.27 to 1.28 Å, and lies 0.66 Å from a site of Si, which in the perfect crystal has 4 neighbours at a mean 1.61 Å. A site of Si, which in the perfect crystal has 4 neighbours at a mean 1.61 Å, is empty, with 2 O at 1.46 to 1.47 Å, 1 O at 1.64 Å and 1 O at 1.85 Å from its middle. The host's other largest moves are O by 0.69 Å, O by 0.37 Å, O by 0.35 Å and O by 0.32 Å. The largest moments, in μB, are 0.88 on O.", "nearest_atoms_Å": ["C -0.68 -0.25 1.19", "C 1.82 0.26 -1.73", "O 0.31 -0.28 0.52", "O 2.68 0.36 -0.80", "O 1.63 -0.81 -2.40", "O 1.14 1.31 -2.00", "O -1.06 0.81 1.91", "O -1.50 -1.28 1.28", "O -2.21 0.58 -0.83", "O -0.78 3.08 -2.22"]}, "Bader_charges_and_volumes_in_HSE06": "C +2.41 e and 2.8 Å³; C +2.51 e and 2.6 Å³; the perfect host's O -1.68 e and 18.2 Å³; the perfect host's Si +3.35 e and 2.7 Å³", "elastic_dipole_eV": {"HSE06": [-2.2, -11.0, -1.6, 0.2, -2.0, -1.9], "DD-r²SCAN": [-3.4, -10.3, -1.5, 0.2, -1.8, -2.0], "r²SCAN": [-3.4, -9.2, -1.3, -0.4, -1.9, -2.0]}, "relaxation_volume_Å3": {"HSE06": -25.8, "DD-r²SCAN": -23.7, "r²SCAN": -20.6}, "relaxation_volume_with_the_Fermi_level_at_the_conduction_band_Å3": {"HSE06": -8.9, "DD-r²SCAN": -3.0, "r²SCAN": -5.6}, "slopes_of_the_formation_energy": {"meV_per_%_of_biaxial_strain": {"(0 0 1)": {"HSE06": 129, "DD-r²SCAN": 134, "r²SCAN": 122}}, "meV_per_%_of_strain_under_uniaxial_stress": {"[1 0 0]": {"HSE06": 16, "DD-r²SCAN": 18, "r²SCAN": 16}, "[1 1 0]": {"HSE06": 95, "DD-r²SCAN": 90, "r²SCAN": 83}, "[0 1 0]": {"HSE06": 73, "DD-r²SCAN": 64, "r²SCAN": 54}}}}, {"charge": 0, "net_spin_μB": 0, "structure_in_HSE06": {"point_group_within_0.1_Å": "1", "in_words": "One C has 4 O at 1.38 to 1.44 Å, and lies 0.17 Å from a site of Si, which in the perfect crystal has 4 neighbours at a mean 1.61 Å. One C has 4 O at 1.37 to 1.44 Å, and lies 0.28 Å from a site of Si, which in the perfect crystal has 4 neighbours at a mean 1.61 Å. The host's other largest moves are O by 0.49 Å, O by 0.49 Å, O by 0.46 Å and O by 0.42 Å.", "nearest_atoms_Å": ["C -1.07 -0.08 0.78", "C 1.07 0.01 -0.78", "O 0.63 1.17 -1.35", "O -0.94 0.98 1.66", "O 2.26 0.31 -0.14", "O -1.46 -1.21 1.48", "O -2.00 0.29 -0.17", "O 1.27 -0.98 -1.76", "O 0.16 -0.52 0.18", "O 4.80 -0.40 -0.03", "O -5.05 4.49 0.11"]}, "Bader_charges_and_volumes_in_HSE06": "C +2.27 e and 2.3 Å³; C +2.27 e and 2.3 Å³", "elastic_dipole_eV": {"HSE06": [-14.9, -9.6, -14.9, 0.6, 1.1, 1.8], "DD-r²SCAN": [-16.6, -10.2, -16.0, 0.6, 1.3, 1.5], "r²SCAN": [-16.2, -9.9, -15.4, 0.6, 1.0, 1.1]}, "relaxation_volume_Å3": {"HSE06": -65.3, "DD-r²SCAN": -62.9, "r²SCAN": -57.5}, "slopes_of_the_formation_energy": {"meV_per_%_of_biaxial_strain": {"(0 0 1)": {"HSE06": 223, "DD-r²SCAN": 242, "r²SCAN": 225}}, "meV_per_%_of_strain_under_uniaxial_stress": {"[1 0 0]": {"HSE06": 137, "DD-r²SCAN": 143, "r²SCAN": 133}, "[1 1 0]": {"HSE06": 79, "DD-r²SCAN": 74, "r²SCAN": 66}, "[0 1 0]": {"HSE06": 105, "DD-r²SCAN": 94, "r²SCAN": 83}}}}], "levels": [{"transition": "(+1/0)", "above_the_valence_band_eV": {"HSE06": 2.84, "DD-r²SCAN": 4.39, "r²SCAN": 1.84}, "growth_of_its_distance_from_the_valence_band_meV_per_GPa": {"HSE06": -247, "DD-r²SCAN": -245, "r²SCAN": -230}, "growth_of_its_distance_from_the_conduction_band_meV_per_GPa": {"HSE06": 352, "DD-r²SCAN": 374, "r²SCAN": 323}}], "agreement_of_the_methods": "Each of the defect's volumes and slopes has 3 methods. Of the 13 that aren't close to zero, they agree on every sign, and their range is a median 13% of the largest size. They agree on the order of the charges' volumes.", "series_in_HSE06": {"hydrostatic_pressure": {"volume_change_%": [-1.5, 0.0, 1.5], "pressure_GPa": [0.52, 0.0, -0.45], "band_gap_eV": [7.754, 7.702, 7.649], "charge_+1": {"change_in_formation_energy_meV": [-74, 0, 80], "the_same_at_the_conduction_band_meV": [-23, 0, 27], "mean_distance_from_C_to_its_3_nearest_O_Å": [1.28, 1.28, 1.28]}, "charge_0": {"change_in_formation_energy_meV": [-203, 0, 189], "mean_distance_from_C_to_its_4_nearest_O_Å": [1.397, 1.397, 1.397]}, "(+1/0)_above_the_valence_band_eV": [2.714, 2.843, 2.952]}, "biaxial_strain_on_(0 0 1)": {"strain_%": [-2.0, -1.0, 0.0, 1.0, 2.0], "stress_GPa": [-1.82, -0.88, 0.0, 0.78, 1.53], "volume_change_per_unit_strain": 1.85, "band_gap_eV": [7.834, 7.768, 7.702, 7.633, 7.55], "rise_of_the_valence_top_beyond_its_mean_slope_meV": [-1, -1, 0, 4, 21], "charge_+1": {"change_in_formation_energy_meV": [-263, -129, 0, 129, 271], "the_same_at_the_conduction_band_meV": [-131, -63, 0, 60, 118], "mean_distance_from_C_to_its_3_nearest_O_Å": [1.28, 1.28, 1.28, 1.28, 1.281]}, "charge_0": {"change_in_formation_energy_meV": [-480, -236, 0, 208, null], "mean_distance_from_C_to_its_4_nearest_O_Å": [1.397, 1.397, 1.397, 1.396, null]}, "(+1/0)_above_the_valence_band_eV": [2.626, 2.736, 2.843, 2.922, null]}, "uniaxial_stress_along_[1 0 0]_unless_another_is_named": {"strain_%": [-1.0, 0.0, 1.0], "stress_GPa": [-0.8, 0.0, 0.8], "volume_change_per_unit_strain": 0.89, "band_gap_eV": [7.733, 7.702, 7.657], "rise_of_the_valence_top_beyond_its_mean_slope_meV": [0, 0, 13], "charge_+1": {"direction": ["[1 1 0]", null, "[1 0 0]"], "change_in_formation_energy_meV": [-92, 0, 21], "the_same_at_the_conduction_band_meV": [-61, 0, -24], "mean_distance_from_C_to_its_3_nearest_O_Å": [1.28, 1.28, 1.28]}, "charge_0": {"direction": ["[1 0 0]", null, "[1 1 0]"], "change_in_formation_energy_meV": [-139, 0, 82], "mean_distance_from_C_to_its_4_nearest_O_Å": [1.397, 1.397, 1.397]}, "(+1/0)_above_the_valence_band_eV": [2.796, 2.843, 2.904]}}, "run_times": ["HSE06 relaxation and search for lower states of the perfect supercell, in the DFT code (144 atoms): 24 s on one H200.", "HSE06 relaxation and search for lower states, in the DFT code, 2 runs (144 atoms): 24 to 38 s each on one H100.", "HSE06 relaxations and searches for lower states under strain of the perfect supercell, in the DFT code, 2 runs (144 atoms): 36 to 37 s each on one H100.", "HSE06 relaxations and searches for lower states under strain of the perfect supercell, in the DFT code, 2 runs (144 atoms): 39 to 68 s each on one H200.", "HSE06 relaxations and searches for lower states under strain, in the DFT code, 2 runs (144 atoms): 174 to 238 s each on one H100.", "DD-r²SCAN relaxation and search for lower states of the perfect supercell, in the DFT code (144 atoms): 47 s on one H200.", "DD-r²SCAN relaxation and search for lower states, in the DFT code, 2 runs (144 atoms): 42 to 58 s each on one H100.", "r²SCAN relaxation and search for lower states of the perfect supercell, in the DFT code (144 atoms): 97 s on 8 vCPUs (AMD EPYC).", "r²SCAN relaxation and search for lower states, in the DFT code, 2 runs (144 atoms): 188 to 547 s each on 8 vCPUs (AMD EPYC 9755)."]}